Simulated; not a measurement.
{"material": "Fm-3m ZrN(100) on R-3m YOF(0001)", "family": "metals on semiconductors and insulators", "design": {"substrate": "YOF", "film": "ZrN", "fit": 1}, "method": "One abrupt interface between two stoichiometric slabs in vacuum, at 0 K, with the film strained to the substrate. Each crystal was relaxed beforehand in r²SCAN+rVV10 in VASP. The learned potential PET-MAD ranked its faces and endings, and with D3 chose the arrangement, and but for a ferromagnet set the film's thinning and inner displacements and each slab's far face, which DFT holds as they are. r²SCAN+rVV10 in our DFT code (PAW, 480 eV, dipole correction) relaxed up to 6 Å on each side of the interface, and the same atoms of each slab alone, for up to three pairs of endings. The values are those of the pair with the highest work of separation less what its two cuts cost in the potential. Band edges are those of the unstrained bulk crystals in HSE06, plus any spin–orbit shift from r²SCAN in VASP, lined up by the atoms' potentials in each slab's middle, and followed to the interface along any field there.", "check_against_measurements": {"summary": "The barriers were compared with published measurements on 249 pairs, whatever face was measured and with a pair's two barriers related by its measured gap, and were 0.45 eV off for electrons and 0.53 for holes (root mean square), with the largest misses on wide gaps. Their differences between two substrates under one metal beat predicting none, though for electrons only narrowly without the gaps of over 5 eV, but those between two metals on one substrate didn't: they were 0.44 eV off against 0.38, though 70% of those measured at 0.2 eV or more had the right sign. The works were compared with those of 62 pairs, mostly from liquid drops on ceramics or glass and then raised by 28% (the median by which the solid metals' calculated surface energies exceed their liquids' measured surface tensions), and were 0.76 J/m² too high on average, most of all on nitrides, SiC and diamond, and their differences were worse than predicting none (1.04 against 0.54 J/m²). The dipole is unchecked. Where two metals' barriers were calculated to differ by 0.65 eV or more, the measured difference was typically a third of that, so a ranking of metals is the calculation's, and may not hold in real contacts. The 25 electron barriers that were calculated at 0.6 eV or less, with 1.5 eV or more for holes, were 0.5 eV too low on average. About a fifth of the library was added after this comparison: most of its magnets, ordered alloys and semimetals, every crystal of over 24 atoms, and those with Pr, Nd or a noble gas. Eleven electron barriers with those metals, seven of them Cr's, were then 0.77 eV off, or 0.43 without Cr on BN, which was 2.2 eV too low. Three more were stopped unfinished.", "properties": {"electron barrier": {"bar": "missed, with an error in a change of substrate of 0.63 eV, against a bar of 0.40 and 1.31 for predicting no change", "least_change_taken_as_resolved": "0.65 eV"}, "hole barrier": {"bar": "missed, with an error in a change of substrate of 0.80 eV, against a bar of 0.40 and 1.71 for predicting no change", "least_change_taken_as_resolved": "0.8 eV"}}, "failed": {"a barrier's change between two metals on one substrate": "an error of 0.44 eV, against a bar of 0.40 and 0.38 for predicting no change", "work of separation": "an error in a change of 1.04 J/m², against a bar of 0.45 and 0.54 for predicting no change"}}, "known_limit": "Against measurements of liquid metals on crystals with a gap, this method's works of separation did worse than predicting no change. They are those of ideal, clean faces, and can be many times the measured ones, above all on diamond, SiC and nitrides. Our DFT code often warns that a k-mesh, which is shifted off Γ, lacks the crystal's symmetry. For 107 bulk crystals with that warning, the HSE06 gaps were within 0.1 eV of VASP's. Its effect on the slabs is untested.", "warnings": ["Nothing tests whether the two crystals would react, or whether this interface could be grown. Other faces, endings or oxygen contents can give very different values."], "substrate": {"formula": "YOF", "space_group": "R-3m", "lattice_lengths_A": [3.786, 3.786, 18.832], "face": "(0001)", "cells_in_the_ending": 1, "outer_planes_before_relaxing": "F, Y at 1.0 Å, O at 1.6 Å", "hse06_gap_eV": 6.66, "spin_orbit_coupling_included": true, "bare_ionisation_energy_eV": 7.53, "bare_electron_affinity_eV": 0.87}, "film": {"formula": "ZrN", "space_group": "Fm-3m", "lattice_lengths_A": [4.58, 4.58, 4.58], "face": "(100)", "cells_in_the_ending": 1, "outer_planes_before_relaxing": "ZrN, ZrN at 2.3 Å", "bare_work_function_eV": 2.17}, "fit": "6 cells of ZrN(100) on 5 of YOF(0001), with [01-1] along [10-10], in 62.1 Å² and 162 atoms; the film is strained by +1.2% and −2.6% in the plane and +0.4% along its normal", "values": {"electron_barrier_eV": 1.0, "hole_barrier_eV": 5.66, "work_of_separation_J_per_m2": 0.9, "shortest_distance_across_A": 2.3, "interface_dipole_eV": 0.29}, "standard_errors": {}, "definitions": {"electron_barrier_eV": "The substrate's conduction edge less the Fermi level.", "hole_barrier_eV": "The Fermi level less the substrate's valence edge.", "work_of_separation_J_per_m2": "The energy to part the interface into two relaxed slabs, with the film still strained.", "shortest_distance_across_A": "The shortest distance between an atom of the substrate and one of the film.", "interface_dipole_eV": "How far joining raises the film's levels against the substrate's, from where a common vacuum level puts them."}, "search": ["the learned potential PET-MAD, with D3's dispersion, relaxed 32 placings, and has a work of separation of 1.33 J/m² for this one", "YOF ends, before relaxing and in one cell of its face, in F, Y at 1.0 Å, O at 1.6 Å", "ZrN ends, before relaxing and in one cell of its face, in ZrN, ZrN at 2.3 Å"], "other_endings": [], "bonding": "shortest distance across 2.30 Å (Zr–F, the film's atom first); contacts within 1.17 times their covalent radii and 0.7 Å of both atoms' shortest: Zr–F 8.1 per nm² at 2.30–2.57 Å, Zr–Y 1.6 per nm² at 3.70 Å", "structure": {"cell_A": [[0.0, 6.558, 0.0], [-9.465, -3.279, 0.0], [0.0, 0.0, 44.8]], "symbols": "F Y O O Y F F Y O O Y F F Y O O Y F F Y O O Y F F Y O O Y F F Y O O Y F F Y O O Y F F Y O O Y F F Y O O Y F F Y O O Y F F Y O O Y F F Y O O Y F F Y O O Y F F Y O O Y F F Y O O Y F Zr N Zr N Zr N Zr N Zr N Zr N Zr N Zr N Zr N Zr N Zr N Zr N Zr N Zr N Zr N Zr N Zr N Zr N Zr N Zr N Zr N Zr N Zr N Zr N Zr N Zr N Zr N Zr N Zr N Zr N Zr N Zr N Zr N Zr N Zr N Zr N", "substrate_atoms": 90, "positions_from_the_learned_potential_A": [[-5.68, 1.1, 6.69], [-7.57, 2.19, 7.75], [-7.57, 0.0, 8.32], [-7.57, 2.19, 10.01], [-0.0, 0.0, 10.57], [-5.68, 1.09, 11.63], [-5.68, 3.28, 12.99], [-5.68, 1.09, 14.03], [-7.57, 2.19, 14.59], [-5.68, 1.09, 16.31], [-7.57, 2.19, 16.86], [-7.57, 0.0, 17.91], [-7.56, 2.18, 19.33], [-0.01, 0.01, 20.28], [-5.66, 1.08, 20.93], [-5.67, 3.3, 22.61], [-5.7, 1.08, 23.14], [-7.41, 2.25, 24.32], [-1.89, 1.1, 6.69], [-3.79, 2.19, 7.75], [-3.78, 0.0, 8.32], [-3.79, 2.19, 10.01], [-5.68, 3.28, 10.57], [-1.89, 1.09, 11.63], [-1.89, 3.28, 12.99], [-1.89, 1.09, 14.03], [-3.79, 2.19, 14.59], [-1.89, 1.09, 16.31], [-3.79, 2.19, 16.86], [-3.79, 0.0, 17.91], [-3.79, 2.19, 19.33], [-5.68, 3.28, 20.28], [-1.92, 1.08, 20.93], [-1.91, 3.3, 22.61], [-1.88, 1.08, 23.14], [-3.79, 2.24, 24.31], [-3.78, 4.38, 6.69], [-5.68, -1.09, 7.75], [-5.68, 3.28, 8.32], [-5.68, -1.09, 10.01], [-7.57, 0.0, 10.57], [-3.79, 4.37, 11.63], [-3.79, -0.0, 12.99], [-3.79, 4.37, 14.03], [-5.68, -1.09, 14.59], [-3.79, 4.37, 16.31], [-5.68, -1.09, 16.86], [-5.68, 3.28, 17.91], [-5.67, -1.09, 19.32], [-7.57, 0.01, 20.28], [-3.79, 4.38, 20.9], [-3.79, -0.04, 22.75], [-3.79, 4.33, 23.09], [-6.03, -1.02, 24.38], [-7.57, -2.18, 6.69], [-9.46, -1.09, 7.75], [-9.46, 3.28, 8.32], [-9.46, -1.09, 10.01], [-1.89, 3.28, 10.57], [-7.57, -2.19, 11.63], [-7.57, -0.0, 12.99], [-7.57, -2.19, 14.03], [-9.47, -1.09, 14.59], [-7.57, -2.19, 16.31], [-9.47, -1.09, 16.86], [-9.47, -3.28, 17.91], [-0.02, 2.18, 19.33], [-1.9, 3.28, 20.28], [-7.56, -2.18, 20.87], [-7.61, 0.02, 22.59], [-7.58, -2.18, 23.07], [-0.17, 2.25, 24.32], [-9.46, 1.1, 6.69], [-1.89, 5.46, 7.75], [-1.89, 3.28, 8.32], [-1.89, 5.47, 10.01], [-3.79, 0.0, 10.57], [-9.47, 1.09, 11.63], [-0.0, 6.56, 12.99], [-9.47, 1.09, 14.03], [-1.89, 5.46, 14.59], [-0.0, 4.37, 16.31], [-1.89, 5.46, 16.86], [-1.89, 3.28, 17.91], [-1.9, 5.47, 19.32], [-3.79, -0.0, 20.29], [-0.01, 4.38, 20.87], [-9.43, -3.26, 22.59], [-0.0, 4.37, 23.07], [-1.55, 5.54, 24.38], [-8.53, 0.7, 37.91], [-6.95, 2.34, 38.11], [-6.95, -0.94, 35.71], [-8.53, 0.7, 35.75], [-8.53, 0.7, 33.43], [-0.64, 2.34, 33.43], [-6.95, -0.94, 31.13], [-8.53, 0.7, 31.13], [-8.53, 0.7, 28.83], [-6.95, -0.94, 28.81], [-6.89, -0.93, 26.6], [-8.53, 0.7, 26.49], [-8.53, -2.57, 37.91], [-6.95, -0.93, 38.11], [-6.95, 2.34, 35.71], [-8.53, -2.58, 35.75], [-8.53, -2.57, 33.43], [-0.64, 5.62, 33.43], [-6.95, 2.34, 31.13], [-8.53, -2.57, 31.13], [-8.53, -2.58, 28.83], [-6.96, 2.34, 28.81], [-6.99, 2.34, 26.59], [-8.52, -2.58, 26.49], [-2.22, 3.98, 37.91], [-0.64, 5.62, 38.11], [-0.64, 2.34, 35.71], [-2.22, 3.98, 35.75], [-2.22, 3.98, 33.43], [-3.8, 2.34, 33.43], [-0.64, 2.34, 31.13], [-2.22, 3.98, 31.13], [-2.21, 3.97, 28.85], [-0.64, 2.34, 28.81], [-0.6, 2.34, 26.59], [-2.23, 3.96, 26.54], [-2.22, 0.7, 37.91], [-0.64, 2.34, 38.11], [-0.64, 5.62, 35.71], [-2.22, 0.7, 35.75], [-2.22, 0.7, 33.43], [-3.8, -0.94, 33.43], [-0.64, 5.62, 31.13], [-2.22, 0.7, 31.13], [-2.21, 0.71, 28.84], [-0.64, 5.62, 28.81], [-0.7, 5.62, 26.6], [-2.22, 0.73, 26.5], [-5.37, 3.98, 37.91], [-3.79, -0.93, 38.11], [-3.8, 2.34, 35.71], [-5.37, 3.98, 35.75], [-5.37, 3.98, 33.43], [-6.95, 2.34, 33.43], [-3.8, 2.34, 31.13], [-5.37, 3.98, 31.13], [-5.38, 3.97, 28.85], [-3.8, 2.34, 28.82], [-3.8, 2.34, 26.59], [-5.36, 3.96, 26.54], [-5.37, 0.7, 37.91], [-3.79, 2.34, 38.11], [-3.8, -0.94, 35.71], [-5.37, 0.7, 35.75], [-5.37, 0.7, 33.43], [-6.95, -0.94, 33.43], [-3.8, -0.94, 31.13], [-5.37, 0.7, 31.13], [-5.38, 0.71, 28.84], [-3.8, -0.94, 28.84], [-3.79, -0.93, 26.7], [-5.37, 0.73, 26.5]], "relaxed_positions_A": [[-5.68, 1.1, 6.69], [-7.57, 2.19, 7.75], [-7.57, 0.0, 8.32], [-7.57, 2.19, 10.01], [-0.0, 0.0, 10.57], [-5.68, 1.09, 11.63], [-5.68, 3.28, 12.99], [-5.68, 1.09, 14.03], [-7.57, 2.19, 14.59], [-5.68, 1.09, 16.31], [-7.57, 2.19, 16.86], [-7.57, 0.0, 17.91], [-7.56, 2.18, 19.27], [-0.01, 0.0, 20.32], [-5.67, 1.08, 20.9], [-5.67, 3.28, 22.55], [-5.68, 1.07, 23.18], [-7.44, 2.25, 24.16], [-1.89, 1.1, 6.69], [-3.79, 2.19, 7.75], [-3.78, 0.0, 8.32], [-3.79, 2.19, 10.01], [-5.68, 3.28, 10.57], [-1.89, 1.09, 11.63], [-1.89, 3.28, 12.99], [-1.89, 1.09, 14.03], [-3.79, 2.19, 14.59], [-1.89, 1.09, 16.31], [-3.79, 2.19, 16.86], [-3.79, 0.0, 17.91], [-3.79, 2.18, 19.27], [-5.68, 3.27, 20.31], [-1.9, 1.08, 20.9], [-1.91, 3.29, 22.55], [-1.9, 1.07, 23.18], [-3.79, 2.25, 24.15], [-3.78, 4.38, 6.69], [-5.68, -1.09, 7.75], [-5.68, 3.28, 8.32], [-5.68, -1.09, 10.01], [-7.57, 0.0, 10.57], [-3.79, 4.37, 11.63], [-3.79, 0.0, 12.99], [-3.79, 4.37, 14.03], [-5.68, -1.09, 14.59], [-3.79, 4.37, 16.31], [-5.68, -1.09, 16.86], [-5.68, 3.28, 17.91], [-5.68, -1.09, 19.27], [-7.56, 0.0, 20.32], [-3.79, 4.38, 20.87], [-3.79, -0.02, 22.64], [-3.79, 4.35, 23.1], [-5.83, -1.07, 24.15], [-7.57, -2.18, 6.69], [-9.46, -1.09, 7.75], [-9.46, 3.28, 8.32], [-9.46, -1.09, 10.01], [-1.89, 3.28, 10.57], [-7.57, -2.19, 11.63], [-7.57, 0.0, 12.99], [-7.57, -2.19, 14.03], [-9.47, -1.09, 14.59], [-7.57, -2.19, 16.31], [-9.47, -1.09, 16.86], [-9.47, -3.28, 17.91], [-0.01, 2.18, 19.27], [-1.89, 3.27, 20.31], [-7.57, -2.18, 20.86], [-7.59, 0.01, 22.57], [-7.58, -2.2, 23.11], [-0.13, 2.24, 24.16], [-9.46, 1.1, 6.69], [-1.89, 5.46, 7.75], [-1.89, 3.28, 8.32], [-1.89, 5.47, 10.01], [-3.79, 0.0, 10.57], [-9.47, 1.09, 11.63], [0.0, 6.56, 12.99], [-9.47, 1.09, 14.03], [-1.89, 5.46, 14.59], [0.0, 4.37, 16.31], [-1.89, 5.46, 16.86], [-1.89, 3.28, 17.91], [-1.89, 5.47, 19.27], [-3.79, 0.0, 20.33], [-0.0, 4.37, 20.87], [-9.44, -3.27, 22.57], [0.01, 4.36, 23.11], [-1.73, 5.49, 24.15], [-8.52, 0.75, 37.73], [-6.94, 2.39, 37.93], [-6.95, -0.9, 35.54], [-8.52, 0.74, 35.57], [-8.53, 0.74, 33.26], [-0.64, 2.38, 33.26], [-6.95, -0.89, 30.96], [-8.53, 0.74, 30.96], [-8.51, 0.75, 28.67], [-6.96, -0.9, 28.67], [-6.88, -0.88, 26.48], [-8.55, 0.75, 26.31], [-8.52, -2.53, 37.73], [-6.94, -0.89, 37.93], [-6.95, 2.38, 35.54], [-8.52, -2.53, 35.57], [-8.53, -2.53, 33.26], [-0.64, 5.66, 33.26], [-6.95, 2.38, 30.96], [-8.53, -2.53, 30.96], [-8.54, -2.53, 28.68], [-6.95, 2.4, 28.66], [-6.99, 2.38, 26.45], [-8.5, -2.53, 26.32], [-2.21, 4.02, 37.73], [-0.63, 5.66, 37.93], [-0.64, 2.38, 35.54], [-2.21, 4.02, 35.57], [-2.22, 4.02, 33.26], [-3.79, 2.38, 33.26], [-0.64, 2.38, 30.96], [-2.22, 4.02, 30.96], [-2.21, 4.03, 28.69], [-0.64, 2.4, 28.66], [-0.6, 2.38, 26.45], [-2.23, 4.0, 26.39], [-2.21, 0.75, 37.73], [-0.63, 2.39, 37.93], [-0.64, 5.66, 35.54], [-2.21, 0.74, 35.57], [-2.22, 0.74, 33.26], [-3.79, -0.89, 33.26], [-0.64, 5.66, 30.96], [-2.22, 0.74, 30.96], [-2.22, 0.75, 28.67], [-0.63, 5.65, 28.67], [-0.71, 5.68, 26.48], [-2.2, 0.79, 26.25], [-5.37, 4.02, 37.73], [-3.79, -0.89, 37.93], [-3.79, 2.38, 35.54], [-5.37, 4.02, 35.57], [-5.37, 4.02, 33.26], [-6.95, 2.38, 33.26], [-3.79, 2.38, 30.96], [-5.37, 4.02, 30.96], [-5.38, 4.03, 28.69], [-3.79, 2.41, 28.66], [-3.79, 2.38, 26.45], [-5.36, 3.99, 26.39], [-5.37, 0.75, 37.73], [-3.79, 2.39, 37.93], [-3.79, -0.9, 35.54], [-5.37, 0.74, 35.57], [-5.37, 0.74, 33.26], [-6.95, -0.89, 33.26], [-3.79, -0.89, 30.96], [-5.37, 0.74, 30.96], [-5.37, 0.75, 28.67], [-3.79, -0.92, 28.7], [-3.79, -0.86, 26.54], [-5.38, 0.79, 26.24]], "largest_force_eV_per_A": 0.058}, "run_times": ["structure search with the learned potential PET-MAD and D3 (162 atoms): 289 s on 16 vCPUs (AMD EPYC).", "r²SCAN+rVV10 potentials and edges of a bulk crystal in our DFT code (6 atoms): 11 s on 16 vCPUs (AMD EPYC).", "HSE06 band edges of a bulk crystal in our DFT code (6 atoms): 9 s on 16 vCPUs (AMD EPYC).", "r²SCAN+rVV10 relaxation of a slab in our DFT code, 3 runs (72 to 162 atoms): 91 to 804 s each on 16 vCPUs (AMD EPYC, Intel Xeon).", "r²SCAN+rVV10 single point of a slab in our DFT code (162 atoms): 168 s on 60 vCPUs (AMD EPYC).", "r²SCAN+rVV10 single point of a slab in our DFT code, 2 runs (72 to 90 atoms): 47 to 79 s each on 16 vCPUs (AMD EPYC, Intel Xeon)."]}